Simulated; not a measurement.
{"material": "P4/nmm LaOF(100) on C2/m Ga₂O₃(100)", "family": "junctions of semiconductors and insulators", "design": {"substrate": "Ga2O3", "film": "LaOF", "fit": 1}, "method": "One abrupt interface between two stoichiometric slabs in vacuum, at 0 K, with the film strained to the substrate. Indices are on the axes of each space group's standard setting. Each crystal was relaxed beforehand in r²SCAN+rVV10 in VASP. The learned potential PET-MAD ranked its faces and endings, and with D3 chose the arrangement, and but for magnetic metals and some other magnets set the film's thinning and inner displacements and each slab's far face, which DFT holds as they are. r²SCAN+rVV10 in our DFT code (PAW, 480 eV, dipole correction) relaxed up to 6 Å on each side of the interface, and the same atoms of each slab alone, for up to three pairs of endings. The values are those of the pair with the highest work of separation less the cost of its two cuts, which is the potential's less what the bare slabs gain in DFT. Band edges are those of the unstrained bulk crystals in HSE06, plus any spin–orbit shift from r²SCAN in VASP, lined up by the atoms' potentials in each slab's middle, and followed to the interface along any field there.", "check_against_measurements": {"summary": "The valence offsets were compared with published measurements on 103 pairs, whatever face was measured, and the conduction offsets on 40, many of them derived from measured gaps. They were 0.91 and 0.93 eV off (root mean square). Half of the valence offsets were within 0.38 eV, but 19 missed by over 1 eV, and the worst by 3.9 eV. Sorted afterwards, those with a face that is said to be made neutral by a partly filled plane, or with a warning of a field, did no better than predicting no change, and those with a gap of over 6 eV were about 1.2 eV off. The work and the dipole are unchecked. About a fifth of the library was added after this comparison: most of its magnets, ordered alloys and semimetals, every crystal of over 24 atoms, and those with Pr, Nd or a noble gas.", "properties": {"valence offset": {"bar": "missed, with a mean error in a change of 0.92 eV, against a bar of 0.35 and 1.76 for predicting no change", "least_change_taken_as_resolved": "0.95 eV"}, "conduction offset": {"bar": "missed, with a mean error in a change of 0.70 eV, against a bar of 0.35 and 1.42 for predicting no change", "least_change_taken_as_resolved": "0.95 eV"}}}, "known_limit": "Our DFT code often warns that a k-mesh, which is shifted off Γ, lacks the crystal's symmetry. For 107 bulk crystals with that warning, the HSE06 gaps were within 0.1 eV of VASP's. Its effect on the slabs is untested.", "warnings": ["Nothing tests how far the two crystals would react in time, or whether this interface could be grown. Other faces, endings or oxygen contents can give very different values."], "substrate": {"formula": "Ga2O3", "space_group": "C2/m", "lattice_lengths_A": [12.235, 3.04, 5.807], "face": "(100)", "cells_in_the_ending": 1, "outer_planes_before_relaxing": "GaO₂, Ga at 1.0 Å, O₂ at 2.1 Å", "on_the_relaxed_bare_face": "each element's outermost atom lies at a depth of 0.0 Å for O and 0.3 Å for Ga", "hse06_gap_eV": 4.17, "r2scan_rvv10_gap_without_spin_orbit_coupling_eV": 2.97, "spin_orbit_coupling_included": true, "bare_ionisation_energy_eV": 8.14, "bare_electron_affinity_eV": 3.97}, "film": {"formula": "LaOF", "space_group": "P4/nmm", "lattice_lengths_A": [4.059, 4.059, 5.797], "face": "(100)", "cells_in_the_ending": 1, "outer_planes_before_relaxing": "LaOF, LaOF at 2.0 Å", "on_the_relaxed_bare_face": "each element's outermost atom lies at a depth of 0.0 Å for O, 0.1 Å for F and 0.1 Å for La", "note": "The lattice lengths are the unstrained crystal's, and the bare levels the strained film's.", "hse06_gap_eV": 6.39, "r2scan_rvv10_gap_without_spin_orbit_coupling_eV": 5.02, "spin_orbit_coupling_included": true, "bare_ionisation_energy_eV": 5.82, "bare_electron_affinity_eV": -0.57}, "fit": "3 cells of LaOF(100) on 4 of Ga₂O₃(100), with [001] along [001], in 70.6 Å² and 241 atoms; the film is strained by +0.2% and −0.1% in the plane and +0.2% along its normal", "values": {"valence_offset_eV": 0.55, "conduction_offset_eV": 2.77, "work_of_separation_J_per_m2": 1.03, "shortest_distance_across_A": 1.91, "interface_dipole_eV": -1.77, "alignment": "staggered (type II), with the lower conduction edge in Ga₂O₃ and the higher valence edge in LaOF"}, "standard_errors": {}, "definitions": {"valence_offset_eV": "The film's valence edge less the substrate's.", "conduction_offset_eV": "The film's conduction edge less the substrate's.", "work_of_separation_J_per_m2": "The energy to part the interface into two relaxed slabs, with the film still strained.", "shortest_distance_across_A": "The shortest distance between an atom of the substrate and one of the film.", "interface_dipole_eV": "How far joining raises the film's levels against the substrate's, from where a common vacuum level puts them."}, "search": ["the learned potential PET-MAD, with D3's dispersion, relaxed 32 placings, and has a work of separation of 1.05 J/m² for this one", "Ga₂O₃ ends, before relaxing and in one cell of its face, in GaO₂, Ga at 1.0 Å, O₂ at 2.1 Å", "LaOF ends, before relaxing and in one cell of its face, in LaOF, LaOF at 2.0 Å"], "other_endings": [], "bonding": "shortest distance across 1.91 Å (O–Ga, the film's atom first); contacts within 1.17 times their covalent radii and 0.7 Å of both atoms' shortest: O–Ga 2.8 per nm² at 1.91 Å, La–O 5.7 per nm² at 2.44–3.17 Å", "structure": {"cell_A": [[0.0, 5.807, 0.0], [-12.159, 0.0, 0.0], [0.0, 0.0, 53.76]], "symbols": "O O Ga Ga O O Ga Ga O O O O Ga Ga O O Ga Ga O O O O Ga Ga O O Ga Ga O O O O Ga Ga O O Ga Ga O O O O Ga Ga O O Ga Ga O O O O Ga Ga O O Ga Ga O O O O Ga Ga O O Ga Ga O O O O Ga Ga O O Ga Ga O O O O Ga Ga O O Ga Ga O O O O Ga Ga O O Ga Ga O O O O Ga Ga O O Ga Ga O O O O Ga Ga O O Ga Ga O O O O Ga Ga O O Ga Ga O O O O Ga Ga O O Ga Ga O O O O Ga Ga O O Ga Ga O O O O Ga Ga O O Ga Ga O O La O F La O F La O F La O F La O F La O F La O F La O F La O F La O F La O F La O F La O F La O F La O F La O F La O F La O F La O F La O F La O F La O F La O F La O F La O F La O F La O F", "substrate_atoms": 160, "positions_from_the_learned_potential_A": [[-7.6, 1.22, 6.68], [-7.6, 4.52, 6.7], [-9.12, 5.78, 6.96], [-7.6, 2.87, 7.56], [-9.12, 2.85, 8.62], [-9.12, 5.8, 8.85], [-7.6, 5.77, 9.86], [-6.08, 2.96, 10.57], [-7.6, 4.15, 10.7], [-7.6, 1.57, 10.77], [-9.12, 2.75, 12.59], [-6.08, 0.14, 12.68], [-7.6, 1.35, 12.76], [-9.12, 4.34, 13.57], [-7.6, 4.3, 14.61], [-7.6, 1.48, 14.69], [-9.12, 1.44, 15.73], [-7.6, 4.43, 16.54], [-9.12, 5.64, 16.62], [-9.12, 3.03, 16.7], [-7.6, 4.21, 18.53], [-7.6, 1.6, 18.62], [-9.12, 2.81, 18.7], [-7.6, 5.8, 19.51], [-9.12, 5.76, 20.55], [-9.12, 2.94, 20.63], [-7.6, 2.9, 21.67], [-6.08, 0.08, 22.48], [-7.6, 1.29, 22.56], [-7.6, 4.49, 22.65], [-9.12, 5.64, 24.44], [-6.04, 3.06, 24.57], [-7.57, 4.26, 24.6], [-9.12, 1.46, 25.27], [-7.6, 1.45, 26.31], [-7.59, 4.4, 26.52], [-9.12, 4.35, 27.52], [-7.64, 1.38, 28.15], [-9.11, 2.74, 28.45], [-9.11, 0.17, 28.44], [-4.56, 1.22, 6.68], [-4.56, 4.52, 6.7], [-6.08, 5.78, 6.96], [-4.56, 2.87, 7.56], [-6.08, 2.85, 8.62], [-6.08, 5.8, 8.85], [-4.56, 5.77, 9.86], [-3.04, 2.96, 10.57], [-4.56, 4.15, 10.7], [-4.56, 1.57, 10.77], [-6.08, 2.75, 12.59], [-3.04, 0.14, 12.68], [-4.56, 1.35, 12.76], [-6.08, 4.34, 13.57], [-4.56, 4.3, 14.61], [-4.56, 1.48, 14.69], [-6.08, 1.44, 15.73], [-4.56, 4.43, 16.54], [-6.08, 5.64, 16.62], [-6.08, 3.03, 16.7], [-4.56, 4.21, 18.53], [-4.56, 1.6, 18.62], [-6.08, 2.81, 18.7], [-4.56, 5.8, 19.51], [-6.08, 5.76, 20.55], [-6.08, 2.94, 20.63], [-4.56, 2.9, 21.67], [-3.04, 0.08, 22.48], [-4.56, 1.29, 22.56], [-4.56, 4.49, 22.65], [-6.04, 5.66, 24.48], [-3.04, 3.03, 24.68], [-4.54, 4.27, 24.65], [-5.99, 1.45, 25.43], [-4.59, 1.41, 26.65], [-4.56, 4.37, 26.63], [-6.11, 4.36, 27.59], [-4.63, 1.34, 28.71], [-6.3, 2.77, 28.58], [-6.22, 0.12, 28.6], [-1.52, 1.22, 6.68], [-1.52, 4.52, 6.7], [-3.04, 5.78, 6.96], [-1.52, 2.87, 7.56], [-3.04, 2.85, 8.62], [-3.04, 5.8, 8.85], [-1.52, 5.77, 9.86], [-0.0, 2.96, 10.57], [-1.52, 4.15, 10.7], [-1.52, 1.57, 10.77], [-3.04, 2.75, 12.59], [-0.0, 0.14, 12.68], [-1.52, 1.35, 12.76], [-3.04, 4.34, 13.57], [-1.52, 4.3, 14.61], [-1.52, 1.48, 14.69], [-3.04, 1.44, 15.73], [-1.52, 4.43, 16.54], [-3.04, 5.64, 16.62], [-3.04, 3.03, 16.7], [-1.52, 4.21, 18.53], [-1.52, 1.6, 18.62], [-3.04, 2.81, 18.7], [-1.52, 5.8, 19.51], [-3.04, 5.76, 20.55], [-3.04, 2.94, 20.63], [-1.52, 2.9, 21.67], [-0.0, 0.08, 22.48], [-1.52, 1.29, 22.56], [-1.52, 4.49, 22.65], [-3.04, 5.69, 24.55], [-0.04, 3.06, 24.57], [-1.55, 4.27, 24.65], [-3.04, 1.44, 25.64], [-1.49, 1.41, 26.65], [-1.52, 4.38, 26.63], [-3.04, 4.37, 27.65], [-1.45, 1.35, 28.72], [-3.04, 2.76, 28.61], [-3.04, 0.07, 28.76], [-10.64, 1.22, 6.68], [-10.64, 4.52, 6.7], [-0.0, 5.78, 6.96], [-10.64, 2.87, 7.56], [-0.0, 2.85, 8.62], [-0.0, 5.8, 8.85], [-10.64, 5.77, 9.86], [-9.12, 2.96, 10.57], [-10.64, 4.15, 10.7], [-10.64, 1.57, 10.77], [-12.16, 2.75, 12.59], [-9.12, 0.14, 12.68], [-10.64, 1.35, 12.76], [-12.16, 4.34, 13.57], [-10.64, 4.3, 14.61], [-10.64, 1.48, 14.69], [-12.16, 1.44, 15.73], [-10.64, 4.43, 16.54], [-12.16, 5.64, 16.62], [-12.16, 3.03, 16.7], [-10.64, 4.21, 18.53], [-10.64, 1.6, 18.62], [-12.16, 2.81, 18.7], [-10.64, 5.8, 19.51], [-12.16, 5.76, 20.55], [-12.16, 2.94, 20.63], [-10.64, 2.9, 21.67], [-9.12, 0.08, 22.48], [-10.64, 1.29, 22.56], [-10.64, 4.49, 22.65], [-0.04, 5.67, 24.48], [-9.12, 3.09, 24.49], [-10.67, 4.26, 24.6], [-0.09, 1.45, 25.44], [-10.63, 1.45, 26.32], [-10.64, 4.4, 26.52], [-12.13, 4.37, 27.59], [-10.59, 1.39, 28.17], [-11.94, 2.78, 28.57], [-12.02, 0.14, 28.6], [-7.13, 3.25, 46.99], [-5.1, 2.07, 47.08], [-5.1, 4.85, 47.01], [-5.1, 0.73, 45.15], [-7.13, 2.01, 45.08], [-7.13, 4.87, 45.06], [-7.13, 3.2, 42.99], [-5.1, 1.94, 43.03], [-5.1, 4.86, 43.02], [-5.1, 0.69, 40.99], [-7.13, 1.95, 40.99], [-7.13, 4.85, 40.99], [-7.13, 3.21, 38.96], [-5.1, 1.95, 38.96], [-5.1, 4.85, 38.96], [-5.1, 0.69, 36.92], [-7.13, 1.95, 36.92], [-7.13, 4.85, 36.92], [-7.11, 3.2, 34.88], [-5.1, 1.93, 34.9], [-5.11, 4.85, 34.9], [-5.08, 0.69, 32.76], [-7.02, 2.0, 32.8], [-7.18, 4.89, 32.93], [-7.23, 3.27, 30.89], [-4.85, 1.73, 30.59], [-5.16, 4.57, 31.2], [-11.18, 3.25, 46.99], [-9.15, 2.07, 47.08], [-9.15, 4.85, 47.01], [-9.16, 0.73, 45.15], [-11.18, 2.01, 45.08], [-11.18, 4.87, 45.06], [-11.18, 3.2, 42.99], [-9.16, 1.94, 43.03], [-9.16, 4.86, 43.02], [-9.16, 0.69, 40.99], [-11.18, 1.95, 40.99], [-11.18, 4.85, 40.99], [-11.18, 3.21, 38.96], [-9.16, 1.95, 38.96], [-9.16, 4.85, 38.96], [-9.16, 0.69, 36.92], [-11.18, 1.95, 36.92], [-11.18, 4.85, 36.92], [-11.21, 3.2, 34.89], [-9.15, 1.95, 34.87], [-9.16, 4.83, 34.96], [-9.16, 0.7, 32.83], [-11.29, 2.0, 32.82], [-11.14, 4.89, 32.94], [-11.12, 3.27, 30.9], [-9.17, 2.02, 31.03], [-9.16, 4.76, 31.05], [-3.08, 3.25, 46.99], [-1.05, 2.07, 47.08], [-1.04, 4.85, 47.01], [-1.05, 0.73, 45.15], [-3.08, 2.01, 45.08], [-3.08, 4.87, 45.06], [-3.08, 3.2, 42.99], [-1.05, 1.94, 43.03], [-1.05, 4.86, 43.02], [-1.05, 0.69, 40.99], [-3.08, 1.95, 40.99], [-3.08, 4.85, 40.99], [-3.08, 3.21, 38.96], [-1.05, 1.95, 38.96], [-1.05, 4.85, 38.96], [-1.05, 0.69, 36.92], [-3.08, 1.95, 36.92], [-3.08, 4.85, 36.92], [-3.08, 3.2, 34.91], [-1.06, 1.93, 34.91], [-1.04, 4.85, 34.9], [-1.07, 0.69, 32.77], [-3.07, 2.01, 32.87], [-3.08, 4.92, 32.97], [-3.07, 3.32, 30.96], [-1.24, 1.77, 30.6], [-1.0, 4.6, 31.19]], "relaxed_positions_A": [[-7.6, 1.22, 6.68], [-7.6, 4.52, 6.7], [-9.12, 5.78, 6.96], [-7.6, 2.87, 7.56], [-9.12, 2.85, 8.62], [-9.12, 5.8, 8.85], [-7.6, 5.77, 9.86], [-6.08, 2.96, 10.57], [-7.6, 4.15, 10.7], [-7.6, 1.57, 10.77], [-9.12, 2.75, 12.59], [-6.08, 0.14, 12.68], [-7.6, 1.35, 12.76], [-9.12, 4.34, 13.57], [-7.6, 4.3, 14.61], [-7.6, 1.48, 14.69], [-9.12, 1.44, 15.73], [-7.6, 4.43, 16.54], [-9.12, 5.64, 16.62], [-9.12, 3.03, 16.7], [-7.6, 4.21, 18.53], [-7.6, 1.6, 18.62], [-9.12, 2.81, 18.7], [-7.6, 5.8, 19.51], [-9.12, 5.76, 20.55], [-9.12, 2.94, 20.63], [-7.6, 2.9, 21.67], [-6.08, 0.08, 22.48], [-7.6, 1.29, 22.56], [-7.6, 4.49, 22.65], [-9.12, 5.64, 24.43], [-6.03, 3.06, 24.55], [-7.57, 4.25, 24.6], [-9.12, 1.46, 25.28], [-7.6, 1.45, 26.3], [-7.59, 4.4, 26.5], [-9.12, 4.35, 27.51], [-7.65, 1.39, 28.15], [-9.11, 2.74, 28.42], [-9.12, 0.17, 28.41], [-4.56, 1.22, 6.68], [-4.56, 4.52, 6.7], [-6.08, 5.78, 6.96], [-4.56, 2.87, 7.56], [-6.08, 2.85, 8.62], [-6.08, 5.8, 8.85], [-4.56, 5.77, 9.86], [-3.04, 2.96, 10.57], [-4.56, 4.15, 10.7], [-4.56, 1.57, 10.77], [-6.08, 2.75, 12.59], [-3.04, 0.14, 12.68], [-4.56, 1.35, 12.76], [-6.08, 4.34, 13.57], [-4.56, 4.3, 14.61], [-4.56, 1.48, 14.69], [-6.08, 1.44, 15.73], [-4.56, 4.43, 16.54], [-6.08, 5.64, 16.62], [-6.08, 3.03, 16.7], [-4.56, 4.21, 18.53], [-4.56, 1.6, 18.62], [-6.08, 2.81, 18.7], [-4.56, 5.8, 19.51], [-6.08, 5.76, 20.55], [-6.08, 2.94, 20.63], [-4.56, 2.9, 21.67], [-3.04, 0.08, 22.48], [-4.56, 1.29, 22.56], [-4.56, 4.49, 22.65], [-6.04, 5.66, 24.47], [-3.04, 3.03, 24.66], [-4.54, 4.27, 24.66], [-5.99, 1.45, 25.43], [-4.59, 1.41, 26.64], [-4.56, 4.37, 26.62], [-6.11, 4.36, 27.59], [-4.64, 1.35, 28.74], [-6.3, 2.78, 28.57], [-6.22, 0.14, 28.57], [-1.52, 1.22, 6.68], [-1.52, 4.52, 6.7], [-3.04, 5.78, 6.96], [-1.52, 2.87, 7.56], [-3.04, 2.85, 8.62], [-3.04, 5.8, 8.85], [-1.52, 5.77, 9.86], [-0.0, 2.96, 10.57], [-1.52, 4.15, 10.7], [-1.52, 1.57, 10.77], [-3.04, 2.75, 12.59], [0.0, 0.14, 12.68], [-1.52, 1.35, 12.76], [-3.04, 4.34, 13.57], [-1.52, 4.3, 14.61], [-1.52, 1.48, 14.69], [-3.04, 1.44, 15.73], [-1.52, 4.43, 16.54], [-3.04, 5.64, 16.62], [-3.04, 3.03, 16.7], [-1.52, 4.21, 18.53], [-1.52, 1.6, 18.62], [-3.04, 2.81, 18.7], [-1.52, 5.8, 19.51], [-3.04, 5.76, 20.55], [-3.04, 2.94, 20.63], [-1.52, 2.9, 21.67], [0.0, 0.08, 22.48], [-1.52, 1.29, 22.56], [-1.52, 4.49, 22.65], [-3.04, 5.69, 24.54], [-0.04, 3.06, 24.56], [-1.54, 4.27, 24.66], [-3.04, 1.45, 25.64], [-1.49, 1.42, 26.64], [-1.51, 4.37, 26.62], [-3.04, 4.37, 27.65], [-1.45, 1.35, 28.74], [-3.04, 2.76, 28.6], [-3.04, 0.09, 28.74], [-10.64, 1.22, 6.68], [-10.64, 4.52, 6.7], [-0.0, 5.78, 6.96], [-10.64, 2.87, 7.56], [-0.0, 2.85, 8.62], [-0.0, 5.8, 8.85], [-10.64, 5.77, 9.86], [-9.12, 2.96, 10.57], [-10.64, 4.15, 10.7], [-10.64, 1.57, 10.77], [-12.16, 2.75, 12.59], [-9.12, 0.14, 12.68], [-10.64, 1.35, 12.76], [-12.16, 4.34, 13.57], [-10.64, 4.3, 14.61], [-10.64, 1.48, 14.69], [-12.16, 1.44, 15.73], [-10.64, 4.43, 16.54], [-12.16, 5.64, 16.62], [-12.16, 3.03, 16.7], [-10.64, 4.21, 18.53], [-10.64, 1.6, 18.62], [-12.16, 2.81, 18.7], [-10.64, 5.8, 19.51], [-12.16, 5.76, 20.55], [-12.16, 2.94, 20.63], [-10.64, 2.9, 21.67], [-9.12, 0.08, 22.48], [-10.64, 1.29, 22.56], [-10.64, 4.49, 22.65], [-0.04, 5.67, 24.47], [-9.12, 3.08, 24.47], [-10.66, 4.26, 24.61], [-0.09, 1.45, 25.44], [-10.63, 1.45, 26.31], [-10.65, 4.4, 26.51], [-12.13, 4.37, 27.6], [-10.58, 1.4, 28.17], [-11.93, 2.79, 28.57], [-12.02, 0.15, 28.58], [-7.13, 3.22, 46.99], [-5.1, 2.05, 47.09], [-5.1, 4.82, 47.01], [-5.11, 0.7, 45.16], [-7.13, 1.98, 45.09], [-7.13, 4.84, 45.06], [-7.13, 3.17, 43.0], [-5.11, 1.91, 43.04], [-5.1, 4.83, 43.03], [-5.1, 0.67, 41.0], [-7.13, 1.92, 41.0], [-7.13, 4.83, 41.0], [-7.13, 3.18, 38.96], [-5.1, 1.92, 38.96], [-5.1, 4.83, 38.96], [-5.1, 0.67, 36.93], [-7.13, 1.92, 36.93], [-7.13, 4.83, 36.93], [-7.11, 3.19, 34.91], [-5.1, 1.91, 34.9], [-5.11, 4.83, 34.89], [-5.08, 0.67, 32.79], [-7.04, 1.98, 32.8], [-7.17, 4.87, 32.92], [-7.22, 3.25, 30.92], [-4.87, 1.74, 30.59], [-5.15, 4.57, 31.18], [-11.18, 3.22, 46.99], [-9.15, 2.05, 47.09], [-9.15, 4.82, 47.01], [-9.16, 0.7, 45.16], [-11.19, 1.98, 45.09], [-11.18, 4.84, 45.06], [-11.19, 3.17, 43.0], [-9.16, 1.91, 43.04], [-9.16, 4.83, 43.03], [-9.16, 0.67, 41.0], [-11.18, 1.92, 41.0], [-11.18, 4.83, 41.0], [-11.18, 3.18, 38.96], [-9.16, 1.92, 38.96], [-9.16, 4.83, 38.96], [-9.16, 0.67, 36.93], [-11.18, 1.92, 36.93], [-11.18, 4.83, 36.93], [-11.2, 3.19, 34.91], [-9.15, 1.93, 34.87], [-9.16, 4.82, 34.95], [-9.16, 0.68, 32.84], [-11.28, 1.97, 32.82], [-11.15, 4.87, 32.93], [-11.12, 3.25, 30.93], [-9.17, 2.0, 31.0], [-9.16, 4.74, 31.04], [-3.08, 3.22, 46.99], [-1.05, 2.05, 47.09], [-1.05, 4.82, 47.01], [-1.05, 0.7, 45.16], [-3.08, 1.98, 45.09], [-3.08, 4.84, 45.06], [-3.08, 3.17, 43.0], [-1.05, 1.91, 43.04], [-1.05, 4.83, 43.03], [-1.05, 0.67, 41.0], [-3.08, 1.92, 41.0], [-3.08, 4.83, 41.0], [-3.08, 3.18, 38.96], [-1.05, 1.92, 38.96], [-1.05, 4.83, 38.96], [-1.05, 0.67, 36.93], [-3.08, 1.92, 36.93], [-3.08, 4.83, 36.93], [-3.08, 3.18, 34.93], [-1.06, 1.91, 34.9], [-1.04, 4.83, 34.89], [-1.07, 0.67, 32.81], [-3.07, 1.99, 32.87], [-3.08, 4.9, 32.97], [-3.08, 3.31, 30.98], [-1.23, 1.76, 30.6], [-1.01, 4.6, 31.17]], "largest_force_eV_per_A": 0.027}, "run_times": ["structure search with the learned potential PET-MAD and D3 (241 atoms): 679 s on 16 vCPUs (Intel Xeon).", "r²SCAN+rVV10 potentials and edges of a bulk crystal in our DFT code, 2 runs (6 to 10 atoms): 4 to 6 s each on 16 vCPUs (AMD EPYC).", "HSE06 band edges of a bulk crystal in our DFT code, 2 runs (6 to 10 atoms): 8 to 10 s each on 16 vCPUs (AMD EPYC).", "r²SCAN+rVV10 relaxation of a slab in our DFT code, 3 runs (81 to 241 atoms): 169 to 1,411 s each on 16 vCPUs (AMD EPYC).", "r²SCAN+rVV10 single point of a slab in our DFT code, 3 runs (81 to 241 atoms): 57 to 553 s each on 16 vCPUs (AMD EPYC, Intel Xeon)."]}